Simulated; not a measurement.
{"reaction": "GaH2(C2H5) + H2 → GaH3 + C2H6", "what": "Hydrogenolysis in the gas: one H of H2 takes the place of C2H5 on Ga, and that leaves with the other.", "about": "One reaction of two uncharged molecules in the gas. The first is a precursor for atomic layer or chemical vapour deposition, a fragment of one or the product of its earlier exchanges, and the other a co-reactant, etchant, by-product or radical that it may meet. Such reactions run where doses overlap, and are only analogues of those on a surface. The reaction was listed by rule, so the same pair may react faster in another way, and its molecules may never have been made. Each is taken as a monomer, though some, such as BH3 and many of Al's, dimerise. Formulas show which atoms are joined, and no multiple bonds.", "method": {"program": "PySCF 2.15.1, in Gaussian basis sets with density fitting. Elements beyond Kr have scalar-relativistic core potentials, and lighter ones no relativity.", "search": "The learned potential OrbMol-v2 searched each molecule's shapes, conformers and spins. It sought the path from random guesses with the bonds half made, and by drawing the free molecules together, and followed each saddle down on both sides. Isomers of one complex are taken to interconvert freely.", "structures": "The lowest few forms of each molecule and the lowest path's saddles were relaxed in ωB97X-D3(BJ), in def2-TZVP with def2-SVP on C and H. So were that path's intermediates, and the reactants' complex and the deepest one where the potential binds them by over 34 kJ/mol, in one whole spin. That functional also gave the harmonic vibrations (by finite differences), the dipoles, the Mayer bond orders and the Hirshfeld charges, whose free atoms are spherical, spin-restricted Hartree–Fock ones.", "energies": "Single points on those structures in def2-TZVPD, with no counterpoise correction. ωB97M-V is the main method, and each molecule has the spin that is lowest in it. Open shells are unrestricted, and so is a singlet saddle, pair's complex or molecule with a partly filled d shell, where ωB97X-D3(BJ) finds that lower. Those states were tested for stability only in that functional, from which the others start. The d⁰ molecules of Cr, Ru and Os were tested too, unless a doubt says otherwise, but are taken as open shells only where all four functionals prefer that by 8 kJ/mol or more, since exact exchange favours it. Other singlet molecules are restricted and untested. r²SCAN has no exact exchange, and usually puts barriers too low. Spin–orbit coupling is left out, but for the levels of free O, OH and halogen atoms, which are from separate first-order PBE0 runs in our DFT code.", "CCSD(T)": "On restricted Hartree–Fock orbitals with a frozen core, in def2-TZVPP, plus MP2's change on going to def2-QZVPP. It isn't extrapolated to a complete basis. Transition metals' outer s and p shells, and the d shells of Ga to Br and In to I, are correlated in these valence bases with no counterpoise correction, which overbinds their saddles and complexes (by up to 26 kJ/mol, or 39%, in a few tests in MP2).", "thermal_terms": "Ideal gases at 1 bar, of rigid rotors with unscaled harmonic vibrations, each in one conformer. The entropy of modes under about 100 cm⁻¹ is damped by Grimme's formula. All the methods share these terms.", "rates": "Transition-state theory from the free reactants over each saddle, with Eckart's tunnelling. That is in series with their meeting, as hard spheres 5 Å across, and with the products' parting, by detailed balance with such a meeting (or for a single product, with its falling apart at kT/h). They're forward rates, in the limit of high pressure, with any complex in a steady state. An error of 10 kJ/mol changes one eightfold at 300 °C. The shared entropies' error can be tenfold too, and isn't in the spread."}, "known_errors": ["Against measurements on small molecules, ωB97M-V missed three of our five marks. Its reaction enthalpies are off by 7 kJ/mol on average (8%) in 27 cases with no transition metal, which passed, and by 20 (24%) in 14 with one, which missed. Its 16 rates of abstraction are off threefold on average, which passed. Its 12 other rates are off twentyfold, and their changes between like cases by 106%, which missed. The worst are its only two of transition metals: Ti(NMe2)4 with NH3 is ten million times too slow, for no known reason, and Fe(CO)4 with H2, which changes spin, 20,000 times too fast. Its 20 activation energies are off by 7 kJ/mol (42%), which missed. In that order CCSD(T), which lacks that Ti case, is off by 6%, 16%, elevenfold, eightfold and 21%. Four more cases have no calculated rate. Nearly all the rates are of silanes and germanes, and none is of Mo, W, Ru, Rh or Ir, nor of an exchange between centres, a silylation, an addition to an oxo or a transfer of O.", "In 47 random cases with a rate, most of them small, a separate search from other random starts gave one over ten times higher in 1 (2%), by 300,000 times, and over ten times lower in 2.", "DFT refines only the potential's lowest saddle for a stage, unless that fails. "], "molecules": {"GaH2(C2H5)": {"spin": "singlet", "reacting_bonds": ["Ga–C 1.97 Å, order 1.01"], "charges_e": ["Ga +0.42"], "dipole_D": 0.78, "symmetry_number": 1}, "H2": {"spin": "singlet", "reacting_bonds": ["H–H 0.76 Å, order 1.00"], "dipole_D": 0.0, "symmetry_number": 2}, "GaH3": {"spin": "singlet", "reacting_bonds": ["Ga–H 1.57 Å, order 0.96"], "charges_e": ["Ga +0.40"], "dipole_D": 0.0, "symmetry_number": 6}, "C2H6": {"spin": "singlet", "reacting_bonds": ["H–C 1.10 Å, order 0.98"], "dipole_D": 0.0, "symmetry_number": 6}}, "reaction_enthalpy_at_298_K_kJ_mol": {"ωB97M-V": -30.6, "PW6B95-D3(BJ)": -31.2, "PBE0-D3(BJ)": -30.4, "r²SCAN-D4": -27.4, "CCSD(T)": -25.0, "range": "6.2 kJ/mol, 21% of their mean size", "signs": "agree"}, "of_which_zero_point_kJ_mol": 15.7, "reaction_entropy_at_298_K_J_mol_K": 2.7, "ωB97M-V_reaction_free_energy_at_1_bar_kJ_mol": {"100 °C": -31.7, "200 °C": -31.6, "300 °C": -31.2, "400 °C": -30.4}, "paths": [{"whole_spin": "singlet", "tries": 192, "path": "The lowest found. A lower one may exist.", "stages": [{"saddle_between": "the reactants' complex and the products' complex, by descents in DFT", "imaginary_mode_cm-1": "1504i", "enthalpy_over_the_free_reactants_at_298_K_kJ_mol": {"ωB97M-V": 126.8, "PW6B95-D3(BJ)": 123.2, "PBE0-D3(BJ)": 108.9, "r²SCAN-D4": 103.7, "CCSD(T)": 126.1, "range": "23.1 kJ/mol, 20% of their mean size", "signs": "agree"}, "of_which_zero_point_kJ_mol": 13.5, "entropy_at_298_K_J_mol_K": -119.4, "parting": ["Ga–C 2.19 Å, order 0.60", "H–H 1.07 Å, order 0.39"], "forming": ["Ga–H 1.77 Å, order 0.48", "H–C 1.51 Å, order 0.28"], "other_bonds_between_the_two": ["Ga–H 1.66 Å, order 0.32"], "charge_on_the_first_reactants_atoms_e": 0.01, "structure_Å": "Ga 0.00 0.00 0.00; C 1.69 -0.96 1.00; H 1.03 -1.59 1.62; H 2.30 -0.40 1.74; C 2.56 -1.80 0.07; H 1.95 -2.45 -0.57; H 3.27 -2.44 0.62; H 3.16 -1.16 -0.61; H -0.95 0.64 1.04; H -0.24 -0.77 -1.32; H 1.27 1.19 -0.32; H 1.59 0.37 0.29"}]}], "rates": {"°C": [100, 200, 300, 400], "log10_rate_constant_cm3_per_molecule_and_s": {"ωB97M-V": [-29.6, -26.1, -23.7, -22.0], "PW6B95-D3(BJ)": [-29.1, -25.7, -23.4, -21.7], "PBE0-D3(BJ)": [-27.1, -24.1, -22.1, -20.6], "r²SCAN-D4": [-26.4, -23.5, -21.6, -20.2], "CCSD(T)": [-29.5, -26.0, -23.6, -21.9], "range": [3.2, 2.6, 2.1, 1.8]}, "ωB97M-V_log10_chance_per_collision": [-20.8, -17.3, -15.0, -13.3], "ωB97M-V_limited_at_300_°C_by": "a saddle", "ωB97M-V_tunnelling_factor_at_the_highest_saddle": [7.1, 2.8, 2.0, 1.6]}, "run_times": ["search over shapes, conformers and spins, with the learned potential OrbMol-v2, 4 runs (2 to 10 atoms): 11 to 29 s each on 4 vCPUs (AMD EPYC, Intel Xeon).", "ωB97X-D3(BJ) relaxations and vibrations, and single points in four functionals, in PySCF, 4 runs (2 to 10 atoms): 8 to 163 s each on 4 vCPUs (AMD EPYC, Intel Xeon).", "search for a reaction's path, with the learned potential OrbMol-v2, 2 runs (12 atoms): 170 to 389 s each on 16 vCPUs (AMD EPYC).", "ωB97X-D3(BJ) saddle search and vibrations, and single points in four functionals, in PySCF (12 atoms): 494 s on 4 vCPUs (AMD EPYC).", "CCSD(T) in a triple-zeta basis, and MP2 in that and a quadruple-zeta one, in PySCF, 2 runs (10 to 12 atoms): 222 to 261 s each on 8 vCPUs (AMD EPYC).", "CCSD(T) in a triple-zeta basis, and MP2 in that and a quadruple-zeta one, in PySCF, 3 runs (2 to 8 atoms): 4 to 32 s each on 4 vCPUs (AMD EPYC, Intel Xeon)."]}